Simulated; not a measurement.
{"formula": "HfNb3O6", "space_group": "R-3", "property": "band gap", "method": {"name": "HSE06, without phonons or spin–orbit coupling, but for the values that name the coupling", "program": "dft", "known_error": "In our tests on 150 semiconductors to which it gave 1 to 4 eV, HSE06 missed the measured gap by 0.3 eV on average, and was up to about 1 eV too narrow in ionic ones."}, "notes": ["The change that spin–orbit coupling makes to the gap is from HSE06 made self-consistent with it.", "Coordinates of k are in the reciprocal axes of the conventional cell."], "values": {"band_gap_eV": 2.0, "gap_type": "indirect", "valence_top_at": "Γ", "conduction_bottom_at": "zone-boundary point k = (0, 0.5, 1)", "least_direct_gap_eV": 2.23, "least_direct_gap_at": "Γ", "band_gap_with_spin_orbit_eV": 2.0, "least_direct_gap_with_spin_orbit_eV": 2.22}, "structure": {"cell": {"a": 8.152, "c": 14.552}, "sites": [["Hf", "6c", 0, 0, 0.2246], ["Nb", "18f", 0.0212, 0.21, 0.4226], ["O", "18f", 0.0222, 0.204, 0.6726], ["O", "18f", 0.0818, 0.5044, 0.8305]], "relaxed_in": "r²SCAN", "starting_structure": "a guess, made by putting other elements into another crystal's structure, and relaxing or resizing it with learned potentials"}, "ground_state": {"method": "r²SCAN", "program": "dft", "energy_above_hull_meV_per_atom": 0, "band_gap_eV": 1.27, "band_gap_with_spin_orbit_eV": 1.27, "magnetic_order": "none"}, "run_times": {"this_property": ["HSE06 single point with band energies, 2 runs (20 atoms, bands at 1 k-point): 31 s (3×3×3 k-mesh) and 58 s (4×4×4 k-mesh) on 16 vCPUs (AMD EPYC).", "HSE06+SOC single point with band energies (20 atoms, 3×3×3 k-mesh, bands at 1 k-point): 2.0 min on 32 vCPUs (AMD EPYC).", "Together these used 87 vCPU-minutes."]}}